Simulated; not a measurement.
{"material": "Pnma Ca₂Ge(001) on I4/mmm Ba₂ZrS₄(001)", "family": "junctions of semiconductors and insulators", "design": {"substrate": "Ba2ZrS4", "film": "Ca2Ge", "fit": 1}, "method": "One abrupt interface between two stoichiometric slabs in vacuum, at 0 K, with the film strained to the substrate. Indices are on the axes of each space group's standard setting. Each crystal was relaxed beforehand in r²SCAN+rVV10 in VASP. The learned potential PET-MAD ranked its faces and endings, and with D3 chose the arrangement, and but for magnetic metals and some other magnets set the film's thinning and inner displacements and each slab's far face, which DFT holds as they are. r²SCAN+rVV10 in our DFT code (PAW, 480 eV, dipole correction) relaxed up to 6 Å on each side of the interface, and the same atoms of each slab alone, for up to three pairs of endings. The values are those of the pair with the highest work of separation less the cost of its two cuts, which is the potential's less what the bare slabs gain in DFT. Band edges are those of the unstrained bulk crystals in HSE06, plus any spin–orbit shift from r²SCAN in VASP, lined up by the atoms' potentials in each slab's middle, and followed to the interface along any field there.", "check_against_measurements": {"summary": "The valence offsets were compared with published measurements on 103 pairs, whatever face was measured, and the conduction offsets on 40, many of them derived from measured gaps. They were 0.91 and 0.93 eV off (root mean square). Half of the valence offsets were within 0.38 eV, but 19 missed by over 1 eV, and the worst by 3.9 eV. Sorted afterwards, those with a face that is said to be made neutral by a partly filled plane, or with a warning of a field, did no better than predicting no change, and those with a gap of over 6 eV were about 1.2 eV off. The work and the dipole are unchecked. About a fifth of the library was added after this comparison: most of its magnets, ordered alloys and semimetals, every crystal of over 24 atoms, and those with Pr, Nd or a noble gas.", "properties": {"valence offset": {"bar": "missed, with a mean error in a change of 0.92 eV, against a bar of 0.35 and 1.76 for predicting no change", "least_change_taken_as_resolved": "0.95 eV"}, "conduction offset": {"bar": "missed, with a mean error in a change of 0.70 eV, against a bar of 0.35 and 1.42 for predicting no change", "least_change_taken_as_resolved": "0.95 eV"}}}, "known_limit": "Our DFT code often warns that a k-mesh, which is shifted off Γ, lacks the crystal's symmetry. For 107 bulk crystals with that warning, the HSE06 gaps were within 0.1 eV of VASP's. Its effect on the slabs is untested.", "warnings": ["Nothing tests how far the two crystals would react in time, or whether this interface could be grown. Other faces, endings or oxygen contents can give very different values."], "caution": "Some of these results are doubtful; see the notes after them.", "substrate": {"formula": "Ba2ZrS4", "space_group": "I4/mmm", "lattice_lengths_A": [4.958, 4.958, 15.764], "face": "(001)", "cells_in_the_ending": 1, "outer_planes_before_relaxing": "S, Ba at 0.3 Å, ZrS₂ at 2.6 Å", "on_the_relaxed_bare_face": "each element's outermost atom lies at a depth of 0.0 Å for S, 0.4 Å for Ba and 2.5 Å for Zr", "hse06_gap_eV": 1.36, "r2scan_rvv10_gap_without_spin_orbit_coupling_eV": 0.9, "spin_orbit_coupling_included": true, "bare_ionisation_energy_eV": 4.93, "bare_electron_affinity_eV": 3.57}, "film": {"formula": "Ca2Ge", "space_group": "Pnma", "lattice_lengths_A": [7.615, 4.823, 8.999], "face": "(001)", "cells_in_the_ending": 1, "outer_planes_before_relaxing": "Ca, CaGe at 0.8 Å, CaGe at 2.4 Å", "on_the_relaxed_bare_face": "each element's outermost atom lies at a depth of 0.0 Å for Ca and 0.7 Å for Ge", "note": "The lattice lengths are the unstrained crystal's, and the bare levels the strained film's.", "hse06_gap_eV": 0.69, "r2scan_rvv10_gap_without_spin_orbit_coupling_eV": 0.56, "spin_orbit_coupling_included": true, "bare_ionisation_energy_eV": 2.73, "bare_electron_affinity_eV": 2.03}, "fit": "2 cells of Ca₂Ge(001) on 3 of Ba₂ZrS₄(001), with [010] along [010], in 73.8 Å² and 123 atoms; the film is strained by +2.8% and −2.3% in the plane and −0.3% along its normal", "values": {"valence_offset_eV": 1.97, "conduction_offset_eV": 1.31, "work_of_separation_J_per_m2": 0.84, "shortest_distance_across_A": 2.72, "interface_dipole_eV": -0.23, "alignment": "a broken gap (type III), with the lower conduction edge in Ba₂ZrS₄ and the higher valence edge in Ca₂Ge"}, "standard_errors": {"valence_offset_eV": 0.2, "conduction_offset_eV": 0.2, "interface_dipole_eV": 0.2}, "definitions": {"valence_offset_eV": "The film's valence edge less the substrate's.", "conduction_offset_eV": "The film's conduction edge less the substrate's.", "work_of_separation_J_per_m2": "The energy to part the interface into two relaxed slabs, with the film still strained.", "shortest_distance_across_A": "The shortest distance between an atom of the substrate and one of the film.", "interface_dipole_eV": "How far joining raises the film's levels against the substrate's, from where a common vacuum level puts them.", "standard_errors": "Rough allowances for tied endings, a field in a slab, charge in r²SCAN's bands or a semimetal's gap on the k-mesh. They aren't statistical, and leave out the method's own error."}, "search": ["the learned potential PET-MAD, with D3's dispersion, relaxed 32 placings, and has a work of separation of 0.95 J/m² for this one", "Ba₂ZrS₄ ends, before relaxing and in one cell of its face, in S, Ba at 0.3 Å, ZrS₂ at 2.6 Å", "Ca₂Ge ends, before relaxing and in one cell of its face, in Ca, CaGe at 0.8 Å, CaGe at 2.4 Å"], "other_endings": [], "bonding": "shortest distance across 2.72 Å (Ca–S, the film's atom first); contacts within 1.17 times their covalent radii and 0.7 Å of both atoms' shortest: Ca–S 6.8 per nm² at 2.72–3.07 Å, Ge–Ba 1.4 per nm² at 3.51 Å, Ca–Ba 1.4 per nm² at 3.97 Å", "structure": {"cell_A": [[4.958, 0.0, 0.0], [0.0, 14.875, 0.0], [0.0, 0.0, 57.6]], "symbols": "S Ba Zr S S Ba S S Ba Zr S S Ba S S Ba Zr S S Ba S S Ba Zr S S Ba S S Ba Zr S S Ba S S Ba Zr S S Ba S S Ba Zr S S Ba S S Ba Zr S S Ba S S Ba Zr S S Ba S Ca Ge Ca Ca Ge Ca Ca Ge Ca Ca Ge Ca Ca Ge Ca Ca Ge Ca Ca Ge Ca Ca Ge Ca Ca Ge Ca Ca Ge Ca Ca Ge Ca Ca Ge Ca Ca Ge Ca Ca Ge Ca Ca Ge Ca Ca Ge Ca Ca Ge Ca Ca Ge Ca Ca Ge Ca Ca Ge Ca", "substrate_atoms": 63, "positions_from_the_learned_potential_A": [[4.95, 4.95, 6.61], [2.49, 2.48, 7.05], [0.0, 4.96, 9.15], [2.48, 4.96, 9.19], [0.01, 2.48, 9.19], [2.48, 2.48, 11.42], [0.0, 0.0, 11.77], [2.48, 2.48, 14.49], [0.0, 0.0, 14.83], [2.48, 2.48, 17.07], [4.96, 2.48, 17.07], [2.48, 4.96, 17.07], [4.96, 4.96, 19.31], [2.48, 2.48, 19.65], [4.96, 4.96, 22.37], [2.48, 2.48, 22.71], [4.96, 14.86, 24.87], [2.48, 14.87, 24.85], [0.0, 2.51, 24.9], [2.48, 2.27, 27.01], [4.96, 0.02, 27.42], [4.95, 9.91, 6.61], [2.49, 7.44, 7.05], [0.0, 9.91, 9.15], [2.48, 9.91, 9.19], [0.01, 7.44, 9.19], [2.48, 7.44, 11.42], [0.0, 4.96, 11.77], [2.48, 7.44, 14.49], [0.0, 4.96, 14.83], [2.48, 7.44, 17.07], [4.96, 7.44, 17.07], [2.48, 9.92, 17.07], [4.96, 9.92, 19.31], [2.48, 7.44, 19.65], [4.96, 9.92, 22.37], [2.48, 7.44, 22.71], [4.96, 4.94, 24.79], [2.48, 4.99, 25.26], [0.0, 7.4, 25.16], [2.48, 7.68, 27.23], [4.95, 3.78, 28.55], [4.95, 14.87, 6.61], [2.49, 12.39, 7.05], [0.0, 14.87, 9.15], [2.48, 14.87, 9.19], [0.01, 12.39, 9.19], [2.48, 12.4, 11.42], [0.0, 9.92, 11.77], [2.48, 12.4, 14.49], [0.0, 9.92, 14.83], [2.48, 12.4, 17.07], [4.96, 12.4, 17.07], [2.48, 14.88, 17.07], [4.96, 14.88, 19.31], [2.48, 12.4, 19.65], [4.96, 14.88, 22.37], [2.48, 12.4, 22.71], [4.96, 9.93, 24.92], [2.48, 9.93, 24.99], [0.0, 12.39, 24.98], [2.48, 12.67, 27.15], [4.96, 10.0, 27.66], [2.46, 9.1, 50.99], [4.93, 10.61, 50.28], [4.93, 6.11, 50.3], [2.46, 11.46, 48.78], [2.45, 7.02, 48.71], [4.94, 8.9, 47.89], [4.94, 5.19, 46.65], [2.46, 10.69, 45.91], [2.46, 7.66, 45.74], [4.94, 10.02, 44.33], [4.94, 6.99, 44.15], [2.45, 12.46, 43.41], [2.46, 8.74, 42.17], [4.94, 10.71, 41.42], [4.94, 6.3, 41.25], [2.46, 11.38, 39.84], [2.46, 6.97, 39.67], [4.94, 8.94, 38.92], [4.94, 5.22, 37.68], [2.46, 10.69, 36.94], [2.46, 7.66, 36.76], [4.94, 10.02, 35.35], [4.94, 6.99, 35.18], [2.46, 12.53, 34.43], [2.46, 8.8, 33.25], [4.94, 10.83, 32.54], [4.94, 6.28, 32.14], [2.46, 11.56, 30.96], [2.46, 7.31, 30.69], [4.95, 8.96, 30.16], [2.46, 1.67, 50.99], [4.93, 3.17, 50.28], [4.93, 13.55, 50.3], [2.46, 4.03, 48.78], [2.45, 14.46, 48.71], [4.94, 1.47, 47.89], [4.94, 12.63, 46.65], [2.46, 3.25, 45.91], [2.46, 0.22, 45.74], [4.94, 2.58, 44.33], [4.94, 14.43, 44.15], [2.45, 5.02, 43.41], [2.46, 1.3, 42.17], [4.94, 3.27, 41.42], [4.94, 13.74, 41.25], [2.46, 3.95, 39.84], [2.46, 14.41, 39.67], [4.94, 1.5, 38.92], [4.94, 12.66, 37.68], [2.46, 3.25, 36.94], [2.46, 0.22, 36.76], [4.94, 2.58, 35.35], [4.94, 14.43, 35.18], [2.46, 4.99, 34.31], [2.46, 1.5, 32.99], [4.94, 3.35, 32.5], [4.94, 13.82, 32.25], [2.46, 4.29, 30.32], [2.46, 14.5, 30.68], [4.95, 1.3, 29.9]], "relaxed_positions_A": [[4.95, 4.95, 6.61], [2.49, 2.48, 7.05], [0.0, 4.96, 9.15], [2.48, 4.96, 9.19], [0.01, 2.48, 9.19], [2.48, 2.48, 11.42], [0.0, 0.0, 11.77], [2.48, 2.48, 14.49], [0.0, 0.0, 14.83], [2.48, 2.48, 17.07], [4.96, 2.48, 17.07], [2.48, 4.96, 17.07], [4.96, 4.96, 19.31], [2.48, 2.48, 19.65], [4.96, 4.96, 22.37], [2.48, 2.48, 22.71], [4.96, 14.87, 24.88], [2.48, 14.87, 24.84], [-0.0, 2.51, 24.9], [2.48, 2.28, 26.99], [4.96, 0.02, 27.43], [4.95, 9.91, 6.61], [2.49, 7.44, 7.05], [0.0, 9.91, 9.15], [2.48, 9.91, 9.19], [0.01, 7.44, 9.19], [2.48, 7.44, 11.42], [0.0, 4.96, 11.77], [2.48, 7.44, 14.49], [0.0, 4.96, 14.83], [2.48, 7.44, 17.07], [4.96, 7.44, 17.07], [2.48, 9.92, 17.07], [4.96, 9.92, 19.31], [2.48, 7.44, 19.65], [4.96, 9.92, 22.37], [2.48, 7.44, 22.71], [4.96, 4.95, 24.79], [2.48, 4.99, 25.29], [-0.0, 7.41, 25.15], [2.48, 7.69, 27.2], [4.95, 3.78, 28.58], [4.95, 14.87, 6.61], [2.49, 12.39, 7.05], [0.0, 14.87, 9.15], [2.48, 14.87, 9.19], [0.01, 12.39, 9.19], [2.48, 12.4, 11.42], [0.0, 9.92, 11.77], [2.48, 12.4, 14.49], [0.0, 9.92, 14.83], [2.48, 12.4, 17.07], [4.96, 12.4, 17.07], [2.48, 14.88, 17.07], [4.96, 14.88, 19.31], [2.48, 12.4, 19.65], [4.96, 14.88, 22.37], [2.48, 12.4, 22.71], [4.96, 9.95, 24.93], [2.48, 9.95, 24.98], [-0.0, 12.4, 24.97], [2.48, 12.69, 27.15], [4.96, 10.01, 27.65], [2.46, 9.08, 51.01], [4.94, 10.58, 50.3], [4.94, 6.08, 50.32], [2.46, 11.44, 48.8], [2.46, 6.99, 48.73], [4.94, 8.88, 47.91], [4.95, 5.17, 46.67], [2.46, 10.66, 45.93], [2.46, 7.63, 45.76], [4.94, 9.99, 44.35], [4.94, 6.96, 44.17], [2.46, 12.43, 43.43], [2.46, 8.71, 42.19], [4.94, 10.68, 41.44], [4.94, 6.27, 41.27], [2.46, 11.36, 39.86], [2.47, 6.94, 39.69], [4.95, 8.91, 38.94], [4.94, 5.2, 37.7], [2.46, 10.66, 36.95], [2.46, 7.63, 36.78], [4.94, 9.99, 35.37], [4.94, 6.96, 35.2], [2.46, 12.5, 34.43], [2.46, 8.78, 33.25], [4.94, 10.8, 32.56], [4.94, 6.29, 32.14], [2.46, 11.52, 30.94], [2.46, 7.32, 30.69], [4.94, 8.94, 30.15], [2.46, 1.64, 51.01], [4.94, 3.14, 50.3], [4.94, 13.52, 50.32], [2.46, 4.0, 48.8], [2.46, 14.43, 48.73], [4.94, 1.44, 47.91], [4.95, 12.6, 46.67], [2.46, 3.22, 45.93], [2.46, 0.2, 45.76], [4.94, 2.55, 44.35], [4.94, 14.4, 44.17], [2.46, 4.99, 43.43], [2.46, 1.27, 42.19], [4.94, 3.24, 41.44], [4.94, 13.71, 41.27], [2.46, 3.92, 39.86], [2.47, 14.38, 39.69], [4.95, 1.48, 38.94], [4.94, 12.63, 37.7], [2.46, 3.22, 36.95], [2.46, 0.2, 36.78], [4.94, 2.55, 35.37], [4.94, 14.4, 35.2], [2.46, 4.97, 34.32], [2.46, 1.49, 33.01], [4.94, 3.35, 32.52], [4.94, 13.8, 32.26], [2.46, 4.32, 30.3], [2.47, 14.49, 30.71], [4.95, 1.29, 29.89]], "largest_force_eV_per_A": 0.027}, "notes_on_the_results": {"warnings": ["The slab of Ba₂ZrS₄ carries a field, by which its levels are put 0.30 eV lower at the interface than in its middle. The values are less sure for that.", "In r²SCAN's narrower gaps the two crystals' bands overlap, so charge that passes between them may make the offsets too small.", "The joined cell has rearranged, moving an atom of S in Ba₂ZrS₄ by 1.6 Å, and another search could end elsewhere.", "The crystals have begun to react or mix, and the values include that. These atoms have lost at least half of their shortest bonds to their own crystal, and are bonded to the other: 1 S of Ba₂ZrS₄ (from Zr to Ca)."]}, "run_times": ["structure search with the learned potential PET-MAD and D3 (123 atoms): 103 s on 16 vCPUs (AMD EPYC).", "r²SCAN+rVV10 potentials and edges of a bulk crystal in our DFT code, 2 runs (7 to 12 atoms): 6 to 7 s each on 16 vCPUs (AMD EPYC).", "HSE06 band edges of a bulk crystal in our DFT code, 2 runs (7 to 12 atoms): 10 s each on 16 vCPUs (AMD EPYC).", "r²SCAN+rVV10 relaxation of a slab in our DFT code, 3 runs (60 to 123 atoms): 27 to 350 s each on 16 vCPUs (AMD EPYC, Intel Xeon).", "r²SCAN+rVV10 single point of a slab in our DFT code, 3 runs (60 to 123 atoms): 19 to 278 s each on 16 vCPUs (AMD EPYC, Intel Xeon)."]}